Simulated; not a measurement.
{"material": "amorphous Si₇₇Y₁₄Ta₉ oxide", "family": "silicate, aluminate and oxynitride glasses", "design": {"Al": 0, "Mg": 0, "Sr": 0, "La": 0, "Y": 14, "Sc": 0, "Ta": 9, "Ti": 0, "nitrogen": 0}, "nominal_atomic_percent": {"Si": 25.88, "Y": 4.71, "Ta": 3.02, "O": 66.39}, "method": "One small cell of this glass, which a learned potential quenched from the melt. r²SCAN in the DFT code relaxed the atoms without spin, in a cell whose volume the potential had set, and HSE06 was run on the result. A gap lies between a cell's highest filled and lowest empty levels at Γ, so tail and defect states count. The formation energy is from the elements' crystals and O₂ and N₂ molecules, with no correction. The quench is many orders of magnitude faster than any real melt's, and the glass has no hydrogen or pores, so a deposited film may be denser or lighter. This composition may crystallise or unmix when it is really melted.", "check_against_measurements": "None of these values has been checked against measurements.", "atoms_in_the_cell": {"O": 54, "Si": 21, "Ta": 3, "Y": 3}, "shows_crystalline_order": false, "formation_energy_ev_per_atom": -2.994, "r2scan_gap_ev": 4.12, "hse06_gap_ev": 5.305, "relaxation": {"converged": true, "steps": 13, "energy_change_ev": -0.208, "largest_force_left_ev_per_angstrom": 0.048}, "structure_from_the_learned_potential": {"cubic_cell_side_angstrom": 10.665, "positions_angstrom": {"O": [[1.27, 8.553, 1.252], [9.68, 10.473, 0.34], [0.521, 3.593, 2.056], [2.832, 8.172, 3.235], [0.068, 0.609, 8.625], [5.082, 9.98, 3.347], [6.82, 5.731, 7.164], [6.958, 1.411, 6.283], [7.313, 4.171, 10.025], [3.639, 7.464, 0.54], [6.934, 9.977, 7.928], [9.597, 7.333, 1.026], [5.523, 3.711, 8.186], [0.82, 1.475, 0.491], [9.377, 5.36, 8.162], [1.596, 5.18, 7.768], [0.738, 9.587, 4.437], [1.034, 1.551, 5.946], [9.084, 6.718, 6.068], [8.364, 9.224, 2.169], [5.059, 5.606, 9.991], [6.003, 3.829, 5.548], [9.494, 1.227, 2.982], [4.783, 1.49, 2.038], [1.517, 9.456, 6.843], [9.164, 2.244, 10.032], [1.15, 6.079, 2.047], [1.311, 3.716, 10.007], [3.314, 6.981, 8.551], [2.27, 6.995, 6.01], [5.057, 3.033, 10.64], [7.944, 5.095, 4.325], [9.735, 4.689, 10.659], [6.695, 9.61, 5.36], [4.14, 5.304, 6.671], [2.233, 4.282, 3.895], [10.551, 5.227, 4.229], [4.635, 1.758, 4.995], [7.067, 2.15, 3.777], [9.197, 7.349, 3.602], [0.849, 6.69, 10.111], [9.052, 10.467, 6.369], [3.977, 9.305, 5.534], [3.458, 9.94, 1.331], [7.398, 9.403, 10.378], [8.217, 3.254, 1.68], [7.439, 0.843, 1.418], [7.138, 6.774, 1.917], [5.491, 7.46, 4.383], [5.501, 8.112, 9.285], [2.866, 2.958, 1.312], [8.021, 7.642, 8.408], [4.971, 4.133, 2.434], [2.56, 0.668, 3.265]], "Si": [[2.841, 6.106, 7.26], [5.625, 4.664, 6.888], [5.355, 9.021, 4.64], [4.376, 7.06, 9.785], [5.74, 4.152, 9.735], [7.403, 10.529, 6.478], [6.156, 2.23, 5.117], [8.466, 7.587, 2.174], [8.299, 6.356, 7.437], [8.581, 3.591, 0.146], [0.965, 4.817, 3.091], [4.472, 2.972, 1.48], [3.993, 0.213, 2.567], [10.258, 1.056, 10.111], [8.084, 1.869, 2.553], [2.903, 8.446, 1.618], [0.506, 7.108, 0.985], [9.184, 6.042, 4.571], [1.373, 3.016, 0.794], [8.137, 10.171, 0.892], [6.957, 8.749, 8.977]], "Ta": [[0.291, 5.155, 9.215], [0.238, 0.119, 6.756], [2.258, 8.64, 5.107]], "Y": [[2.661, 2.385, 4.685], [0.423, 10.615, 2.529], [6.12, 5.627, 3.433]]}}, "structure_relaxed_by_dft": {"cubic_cell_side_angstrom": 10.665, "positions_angstrom": {"O": [[1.251, 8.49, 1.247], [9.686, 10.51, 0.261], [0.517, 3.535, 2.0], [2.739, 8.232, 3.268], [0.043, 0.616, 8.555], [5.034, 9.987, 3.329], [6.849, 5.734, 7.161], [6.952, 1.399, 6.287], [7.339, 4.214, 10.046], [3.669, 7.449, 0.6], [6.91, 9.976, 7.957], [9.584, 7.269, 0.996], [5.564, 3.71, 8.198], [0.86, 1.425, 0.453], [9.401, 5.375, 8.156], [1.639, 5.218, 7.78], [0.667, 9.691, 4.626], [1.013, 1.503, 5.976], [9.097, 6.678, 6.034], [8.613, 9.3, 2.169], [5.055, 5.575, 10.037], [6.012, 3.805, 5.578], [9.518, 1.26, 2.992], [4.744, 1.498, 2.02], [1.532, 9.394, 6.915], [9.217, 2.286, 10.018], [1.109, 6.034, 2.089], [1.275, 3.647, 9.942], [3.348, 6.993, 8.592], [2.338, 6.997, 6.022], [5.113, 2.976, 10.615], [7.82, 5.235, 4.225], [9.753, 4.729, 0.01], [6.629, 9.614, 5.385], [4.191, 5.319, 6.711], [2.184, 4.222, 3.901], [10.437, 5.09, 4.183], [4.65, 1.744, 4.958], [7.077, 2.135, 3.774], [9.316, 7.344, 3.575], [0.895, 6.627, 10.127], [9.016, 10.4, 6.379], [3.896, 9.439, 5.532], [3.407, 9.938, 1.334], [7.434, 9.343, 10.419], [8.242, 3.25, 1.68], [7.456, 0.825, 1.426], [7.114, 7.027, 1.969], [5.343, 7.513, 4.42], [5.544, 8.073, 9.331], [2.883, 3.024, 1.229], [8.046, 7.66, 8.371], [5.005, 4.146, 2.361], [2.513, 0.685, 3.264]], "Si": [[2.896, 6.121, 7.291], [5.673, 4.655, 6.901], [5.286, 9.074, 4.65], [4.406, 7.041, 9.83], [5.764, 4.138, 9.744], [7.382, 10.515, 6.493], [6.163, 2.227, 5.114], [8.537, 7.651, 2.192], [8.325, 6.36, 7.419], [8.613, 3.609, 0.151], [0.911, 4.727, 3.088], [4.485, 2.981, 1.439], [3.945, 0.233, 2.557], [10.295, 1.079, 10.048], [8.091, 1.872, 2.549], [2.877, 8.446, 1.632], [0.49, 7.041, 0.994], [9.143, 6.028, 4.524], [1.388, 2.967, 0.75], [8.191, 10.183, 0.869], [6.98, 8.733, 8.992]], "Ta": [[0.305, 5.128, 9.205], [0.227, 0.036, 6.687], [2.245, 8.667, 5.17]], "Y": [[2.656, 2.346, 4.744], [0.341, 10.541, 2.586], [6.015, 5.777, 3.327]]}}, "run_times": ["a learned potential's quench at 7 K/ps in LAMMPS, 4 melts to a run, 4 runs (399 to 401 atoms): 3,135 to 3,572 s each on 4 vCPUs (AMD EPYC).", "a learned potential's quench of 6 small cells in LAMMPS (80 atoms): 226 s on 4 vCPUs (AMD EPYC).", "r²SCAN relaxation, 6 runs (78 to 81 atoms): 29 to 68 s each on 16 vCPUs (AMD EPYC, Intel Xeon).", "r²SCAN single point, 6 runs (78 to 81 atoms): 5 to 13 s each on 16 vCPUs (AMD EPYC, Intel Xeon).", "HSE06 single point, 6 runs (78 to 81 atoms): 12 to 39 s each on 16 vCPUs (AMD EPYC, Intel Xeon)."]}